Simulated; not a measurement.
{"formula": "Ti2V3Ni", "space_group": "R-3m", "property": "magnetic ground state among collinear orders", "method": {"name": "r²SCAN", "program": "dft", "known_error": "On metals of V to Ni other than oxides and halides in our tests, it told rightly whether a magnet has a net moment or is an antiferromagnet in 82 of 96, made strong magnets' net moments 14% too large on average, and gave moments to 13 of 22 that have no magnetic order. Its competing phases and elements may have used any of our builds. Put on one zero, their energies agreed within 0.13 meV per atom in nine of ten, but about one magnetic run in fifty ended in another state."}, "values": {"magnetic_order": "none", "kind_of_order_is_decided_in_this_method": true, "net_moment_μB_per_formula_unit": 0.0}, "structure": {"cell": {"a": 4.856, "c": 12.407}, "sites": [["Ti", "6c", 0, 0, 0.3723], ["V", "9d", 0.5, 0, 0.5], ["Ni", "3a", 0, 0, 0]], "relaxed_in": "r²SCAN", "starting_structure": "a guess, made by putting other elements into a known structure and scaling its cell"}, "ground_state": {"method": "r²SCAN", "program": "dft", "energy_above_hull_meV_per_atom": 18}, "notes_on_the_results": {"notes": ["No lower state came from starting with parallel or opposed spins."]}}